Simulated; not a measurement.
{"property": "how strain changes a point defect's energies", "host": "wurtzite GaN", "formula": "GaN", "defect": "Be on a site of Ga paired with Be on a site of Ga", "symbol": "Be_Ga–Be_Ga", "method": "Plane-wave PAW DFT, in a supercell of 300 sites with one k-point at Γ, Gaussian smearing of 0.01 eV and no symmetry, at 0 K and without vibrations, dispersion or spin–orbit coupling. Each charge starts from its own lowest site, structure and spin, which a search of many sites, rebonded shapes and random moves had found in r²SCAN and HSE06, without strain and with an older build. HSE06 relaxed the atoms to 0.005 eV/Å without strain, and to 0.01 at each strain of the series. DD-r²SCAN and r²SCAN each moved the atoms again, without strain. Each method has its own lattice and elastic constants, and its cutoff's middle is 510 eV in HSE06, 570 eV in DD-r²SCAN and 570 eV in r²SCAN. DD-r²SCAN is a dielectric-dependent global hybrid on r²SCAN, whose 18.4% of exact exchange is the inverse of r²SCAN's optical permittivity. G₀W₀ gives only the slope of the host's gap, on r²SCAN's orbitals and lattice and among 6×6×2 k-points, and warned that its gap or screening isn't converged. Each relaxed cell was searched for lower electronic states, with an open shell's net spin held. A strained one starts from the unstrained structure and magnetic order, so another form may come lower under strain. Dipoles come from the stress less the perfect supercell's, averaged over the defect's own symmetry. Charged formation energies have Kumagai and Oba's correction, with r²SCAN's static permittivity and its slope in the strain. Their dipoles take the band edge's own slope, in place of the program's estimated offset.", "known_error": "Against measurements, and as a share of their mean size, HSE06 missed the volumes of 12 dopants in Si, Ge, GaAs and diamond by 20% on average, the pressure shifts of 16 levels in Si, Ge, GaAs and InP by 19%, and the traceless dipoles of 6 defects in Si and diamond by 26%, with every clear sign right. Most of those levels' shifts are largely the band's own. No other host was checked, and so no oxide or nitride.", "definitions": "Strain and stress are positive in tension. The conventional cell's a lies along x and its b in the plane of x and y, and tensors are listed as xx, yy, zz, yz, xz and xy. The elastic dipole is minus the formation energy's slope in the strain, with the atoms' chemical potentials fixed. The relaxation volume is that energy's slope in the pressure, where 1 Å³ is 6.24 meV/GPa. It's the crystal's change of volume at a fixed number of sites. An atom's listed neighbours are only its nearest, and may leave out bonds that are over about a tenth longer. A charged defect's values depend on where its electrons go, and have the Fermi level tied to the valence band's top unless they name the conduction band. Where a strain splits either edge, dipoles and slopes take its mean, while the series takes the highest valence state and the lowest conduction one. Under biaxial strain the crystal is a film on the named plane with a free face, and under uniaxial stress a bar along the named direction with free sides, both by linear elasticity. Slopes are for the printed orientation under each equivalent plane or direction. The series takes at each sign the one that lowers the energy most, as if the defect could turn. Each charge is oriented and turned by itself, so the difference of two charges' printed slopes needn't be a level's. The values hold only for the printed form and its copies under the host's symmetry. Any form on an unlike site or along an unlike bond (basal instead of along c, or the reverse) wasn't strained, though it can lie close in energy and have slopes of the other sign.", "notes": ["At the charge -2: In the search this pair lay above its separated parts at every Fermi level, so it isn't bound, and would last only while they can't move.", "By the search it can also take the charge +1, at which it wasn't strained."], "host_crystal": {"space_group": "P6_3mc", "a_b_c_Å": {"HSE06": [3.185, 3.185, 5.178], "DD-r²SCAN": [3.171, 3.171, 5.157], "r²SCAN": [3.184, 3.184, 5.184]}, "volume_per_atom_Å3": {"HSE06": 11.37, "DD-r²SCAN": 11.23, "r²SCAN": 11.38}, "bulk_modulus_GPa": {"HSE06": 199, "DD-r²SCAN": 209, "r²SCAN": 196}, "elastic_constants_in_HSE06_GPa": {"C11": 368, "C12": 134, "C13": 96, "C33": 402, "C44": 101, "C66": 117}, "band_gap_eV": {"HSE06": 3.22, "DD-r²SCAN": 3.81, "r²SCAN": 2.37}, "gap_under_pressure_meV_per_GPa": {"HSE06": 38.6, "DD-r²SCAN": 37.6, "r²SCAN": 35.7, "G₀W₀": 46.2}, "dipole_to_add_per_unit_charge_for_the_conduction_band_in_HSE06_eV": [5.9, 5.9, 11.2, 0.0, 0.0, 0.0]}, "states": [{"charge": -1, "net_spin_μB": 1, "structure_in_HSE06": {"point_group_within_0.04_Å": "m", "in_words": "One Be has 4 N at 1.78 to 1.83 Å, and lies on a site of Ga, which in the perfect crystal has 4 neighbours at a mean 1.95 Å. One Be has 3 N at 1.70 to 1.72 Å, and lies 0.44 Å from a site of Ga, which in the perfect crystal has 4 neighbours at a mean 1.95 Å. The host's other largest moves are N by 0.35 Å. The largest moments, in μB, are 0.72 on N.", "nearest_atoms_Å": ["Be 0.82 -0.47 -1.53", "Be -0.82 0.47 1.53", "N -0.64 0.37 -1.73", "N 0.83 -2.18 -1.71", "N 2.30 0.37 -1.71", "N 0.69 -0.40 1.17", "N -0.77 2.17 0.90", "N -2.26 -0.41 0.90", "N -0.77 0.45 3.36"]}, "Bader_charges_and_volumes_in_HSE06": "Be +1.72 e and 1.7 Å³; Be +1.72 e and 1.8 Å³; the perfect host's Ga +1.69 e and 9.1 Å³; the perfect host's N -1.69 e and 13.7 Å³", "elastic_dipole_eV": {"HSE06": [-15.7, -15.9, -6.9, 0.3, -0.5, -0.2], "DD-r²SCAN": [-15.7, -15.9, -7.0, 0.3, -0.5, -0.2], "r²SCAN": [-15.7, -15.9, -7.6, 0.2, -0.4, -0.2]}, "relaxation_volume_Å3": {"HSE06": -10.3, "DD-r²SCAN": -9.9, "r²SCAN": -10.6}, "relaxation_volume_with_the_Fermi_level_at_the_conduction_band_Å3": {"HSE06": -16.5, "DD-r²SCAN": -15.9, "r²SCAN": -16.4}, "slopes_of_the_formation_energy": {"meV_per_%_of_biaxial_strain": {"(0 0 1)": {"HSE06": 283, "DD-r²SCAN": 282, "r²SCAN": 279}}, "meV_per_%_of_strain_under_uniaxial_stress": {"[1 0 0], [0 1 0]": {"HSE06": 95, "DD-r²SCAN": 93, "r²SCAN": 93}, "[1 1 0]": {"HSE06": 99, "DD-r²SCAN": 98, "r²SCAN": 97}}}}, {"charge": -2, "net_spin_μB": 0, "structure_in_HSE06": {"point_group_within_0.1_Å": "m", "in_words": "One Be has 4 N at 1.80 to 1.88 Å, and lies on a site of Ga, which in the perfect crystal has 4 neighbours at a mean 1.95 Å. One Be has 4 N at 1.81 to 1.87 Å, and lies on a site of Ga, which in the perfect crystal has 4 neighbours at a mean 1.95 Å.", "nearest_atoms_Å": ["Be -0.76 0.44 1.24", "Be 0.76 -0.44 -1.24", "N 0.69 -0.40 0.57", "N -0.69 0.40 -1.91", "N -0.79 2.19 0.69", "N -2.29 -0.41 0.69", "N 2.29 0.41 -1.89", "N 0.80 -2.19 -1.89", "N -0.79 0.46 3.12"]}, "Bader_charges_and_volumes_in_HSE06": "Be +1.72 e and 1.7 Å³; Be +1.72 e and 1.8 Å³", "elastic_dipole_eV": {"HSE06": [-18.1, -17.9, -12.2, 0.1, -0.2, 0.2], "DD-r²SCAN": [-18.3, -18.0, -12.1, 0.1, -0.2, 0.2], "r²SCAN": [-18.4, -18.2, -12.1, 0.1, -0.2, 0.2]}, "relaxation_volume_Å3": {"HSE06": -12.9, "DD-r²SCAN": -12.4, "r²SCAN": -13.2}, "relaxation_volume_with_the_Fermi_level_at_the_conduction_band_Å3": {"HSE06": -25.3, "DD-r²SCAN": -24.4, "r²SCAN": -24.7}, "slopes_of_the_formation_energy": {"meV_per_%_of_biaxial_strain": {"(0 0 1)": {"HSE06": 301, "DD-r²SCAN": 304, "r²SCAN": 309}}, "meV_per_%_of_strain_under_uniaxial_stress": {"[1 0 0], [0 1 0]": {"HSE06": 104, "DD-r²SCAN": 104, "r²SCAN": 106}, "[1 1 0]": {"HSE06": 99, "DD-r²SCAN": 99, "r²SCAN": 101}}}}], "levels": [{"transition": "(-1/-2)", "above_the_valence_band_eV": {"HSE06": 1.23, "DD-r²SCAN": 1.5, "r²SCAN": 0.7}, "growth_of_its_distance_from_the_valence_band_meV_per_GPa": {"HSE06": -16, "DD-r²SCAN": -16, "r²SCAN": -16}, "growth_of_its_distance_from_the_conduction_band_meV_per_GPa": {"HSE06": 55, "DD-r²SCAN": 53, "r²SCAN": 52}}], "agreement_of_the_methods": "Each of the defect's volumes and slopes has 3 methods. Of the 12 that aren't close to zero, they agree on every sign, and their range is a median 3% of the largest size. They agree on the order of the charges' volumes.", "series_in_HSE06": {"hydrostatic_pressure": {"volume_change_%": [-1.5, 0.0, 1.5], "pressure_GPa": [3.09, 0.0, -2.88], "band_gap_eV": [3.341, 3.225, 3.11], "charge_-1": {"change_in_formation_energy_meV": [-201, 0, 184], "mean_distance_from_Be_to_its_4_nearest_N_Å": [1.791, 1.804, 1.816], "mean_distance_from_Be_to_its_3_nearest_N_Å": [1.703, 1.712, 1.722]}, "charge_-2": {"change_in_formation_energy_meV": [-251, 0, 231], "mean_distance_from_Be_to_its_4_nearest_N_Å": [1.824, 1.838, 1.852]}, "(-1/-2)_above_the_valence_band_eV": [1.185, 1.234, 1.282]}, "biaxial_strain_on_(0 0 1)": {"strain_%": [-2.0, -1.0, 0.0, 1.0, 2.0], "stress_GPa": [-9.77, -4.71, 0.0, 4.37, 8.4], "volume_change_per_unit_strain": 1.52, "band_gap_eV": [3.321, 3.282, 3.225, 3.094, 2.944], "rise_of_the_valence_top_beyond_its_mean_slope_meV": [15, 4, 0, 62, 137], "charge_-1": {"change_in_formation_energy_meV": [-613, -295, 0, 212, 394], "mean_distance_from_Be_to_its_4_nearest_N_Å": [1.776, 1.79, 1.804, 1.818, 1.833], "mean_distance_from_Be_to_its_3_nearest_N_Å": [1.679, 1.696, 1.712, 1.73, 1.748]}, "charge_-2": {"change_in_formation_energy_meV": [-683, -323, 0, 165, 279], "mean_distance_from_Be_to_its_4_nearest_N_Å": [1.81, 1.824, 1.838, 1.853, 1.868]}, "(-1/-2)_above_the_valence_band_eV": [1.164, 1.206, 1.234, 1.187, 1.12]}, "uniaxial_stress_along_[1 0 0]_unless_another_is_named": {"strain_%": [-1.0, 0.0, 1.0], "stress_GPa": [-3.15, 0.0, 3.02], "volume_change_per_unit_strain": 0.52, "band_gap_eV": [3.206, 3.225, 3.166], "rise_of_the_valence_top_beyond_its_mean_slope_meV": [39, 0, 36], "charge_-1": {"direction": ["[1 1 0]", null, "[1 0 0]"], "change_in_formation_energy_meV": [-139, 0, 58], "mean_distance_from_Be_to_its_4_nearest_N_Å": [1.799, 1.804, 1.808], "mean_distance_from_Be_to_its_3_nearest_N_Å": [1.707, 1.712, 1.718]}, "charge_-2": {"direction": ["[1 0 0]", null, "[1 1 0]"], "change_in_formation_energy_meV": [-185, 0, 25], "mean_distance_from_Be_to_its_4_nearest_N_Å": [1.833, 1.838, 1.843]}, "(-1/-2)_above_the_valence_band_eV": [1.189, 1.234, 1.202]}}, "run_times": ["HSE06 relaxation and search for lower states of the perfect supercell, in the DFT code (300 atoms): 44 s on one H100.", "HSE06 relaxation and search for lower states, in the DFT code, 2 runs (300 atoms): 48 to 56 s each on one H100.", "HSE06 relaxations and searches for lower states under strain of the perfect supercell, in the DFT code, 4 runs (300 atoms): 83 to 145 s each on one H200.", "HSE06 relaxations and searches for lower states under strain, in the DFT code, 2 runs (300 atoms): 306 to 320 s each on one H100.", "DD-r²SCAN relaxation and search for lower states of the perfect supercell, in the DFT code (300 atoms): 58 s on one H200.", "DD-r²SCAN relaxation and search for lower states, in the DFT code, 2 runs (300 atoms): 67 to 84 s each on one H100.", "r²SCAN relaxation and search for lower states of the perfect supercell, in the DFT code (300 atoms): 103 s on 32 vCPUs (AMD EPYC).", "r²SCAN relaxation and search for lower states, in the DFT code, 2 runs (300 atoms): 158 to 206 s each on 32 vCPUs (AMD EPYC 9755, Intel Xeon 6975P-C)."]}